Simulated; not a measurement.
{"series": "Local modes of B on a site of Si paired with another defect, in SiGe, ordered as zinc blende (the real alloy is random)", "what_changes": "the partner, with the pair's charge", "about": "These values are gathered from the members' own records, and the series may have further members that aren't given here. A pair of members is compared in the methods that have both. The methods disagree on it if two put it in opposite orders, each by more than any stated margin, and it's otherwise too close to tell if one is within that margin. Signs are counted likewise. A percentage is null where the mean size is within the margin. Agreement between methods doesn't show that they're right.", "quantities": [{"quantity": "the harmonic wavenumber of the highest local vibrational mode of the defect's light atoms and their neighbours, in cm⁻¹", "methods_and_checks": ["Plane-wave PAW DFT in VASP, by finite displacements, in cells of 64 to 224 sites. Each method relaxes the defect itself, on one fixed lattice. A mode counts as local only outside the host's phonon bands, so a defect with none may still vibrate faster than one whose mode lies in a gap between them. Another method's value is for the mode that is highest in r²SCAN, though it may not be that method's own highest. It's r²SCAN's value times their ratio, which may be from a smaller cell or fewer k-points. A small v is a vacancy. For modes of heavier atoms, r²SCAN passed a check against 45 measured lines in semiconductors, with none in an oxide. It found no mode for one. Its harmonic values of the rest were 2.0% off on average and 9% at worst, and its changes between defects in one host were 8% off, with the right sign in 269 of the 270 that were over 3%. HSE06 was about 2% off, and PBEsol and RPBE 3 to 4% too low."], "members": [{"member": "B_Si–v_Si(-1)", "note": "In r²SCAN it lies 36% above the host's phonon bands. The light atom with the largest share is B (92%), which is nearest to Ge at 2.10 Å and Ge at 2.15 Å. Its spin is undecided. A small gap between its levels may soften it.", "r²SCAN": 566.0, "HSE06": 581.0, "PBEsol": 563.0, "RPBE": 564.0}, {"member": "B_Si–v_Si(0)", "note": "In r²SCAN it lies 37% above the host's phonon bands. The light atom with the largest share is B (92%), which is nearest to Ge at 2.10 Å and Ge at 2.14 Å. It's sensitive to the cell's size.", "r²SCAN": 568.0, "PBEsol": 563.0, "RPBE": 562.0}, {"member": "B_Si–Sb_Si(0)", "note": "In r²SCAN it lies 35% above the host's phonon bands. The light atom with the largest share is B (92%), which is nearest to Ge at 2.13 Å and Ge at 2.15 Å.", "r²SCAN": 562.0, "HSE06": 577.0, "PBEsol": 564.0, "RPBE": 568.0}], "agreement": {"margin": 10.0, "all methods": {"on_each_member's_sign": {"agree": 3, "disagree": 0}, "on_each_pair's_order": {"agree": 0, "disagree": 0, "too_close_to_tell": 3}}, "PBEsol against r²SCAN": {"on_each_member's_sign": {"agree": 3, "disagree": 0}, "on_each_pair's_order": {"agree": 0, "disagree": 0, "too_close_to_tell": 3}, "mean_difference": -2.0, "mean_absolute_difference_as_percent_of_the_mean_size": 0.6, "mean_absolute_difference_in_changes_between_members_as_percent_of_their_mean_size": null}, "RPBE against r²SCAN": {"on_each_member's_sign": {"agree": 3, "disagree": 0}, "on_each_pair's_order": {"agree": 0, "disagree": 0, "too_close_to_tell": 3}, "mean_difference": -0.667, "mean_absolute_difference_as_percent_of_the_mean_size": 0.8, "mean_absolute_difference_in_changes_between_members_as_percent_of_their_mean_size": null}, "HSE06 against r²SCAN": {"on_each_member's_sign": {"agree": 2, "disagree": 0}, "on_each_pair's_order": {"agree": 0, "disagree": 0, "too_close_to_tell": 1}, "mean_difference": 15.0, "mean_absolute_difference_as_percent_of_the_mean_size": 2.7, "mean_absolute_difference_in_changes_between_members_as_percent_of_their_mean_size": null}}}]}